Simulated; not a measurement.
{"series": "Adsorption of Hacac on monoclinic HfO₂(-111)", "what_changes": "how the surface is ended", "about": "These values are gathered from the members' own records, and the series may have further members that aren't given here. A pair of members is compared in the methods that have both. The methods disagree on it if two put it in opposite orders, each by more than any stated margin, and it's otherwise too close to tell if one is within that margin. Signs are counted likewise. A percentage is null where the mean size is within the margin. Agreement between methods doesn't show that they're right.", "quantities": [{"quantity": "adsorption energy, in eV", "methods_and_checks": ["Plane-wave PAW DFT, with one adsorbate in a periodic slab's cell. A learned potential proposed the poses, r²SCAN+rVV10 relaxed the best, and the other functionals took its lowest structure, which they relaxed again on metals and left as it was elsewhere, so another form may be lower in them. Each value is for the lowest structure found in which the adsorbate stays whole, counted from the clean slab and the free adsorbate, and is negative for binding. A member that reacted in every start, or in effect in its lowest structure, is missing. Reactions weren't searched for and no barrier was calculated, so a member with no remark on a lower product may be only metastable too. Members can also differ in their cell, as each one's coverage shows, and unlike surfaces in their slab's thickness and in how fully they're ended."], "members": [{"member": "bare monoclinic HfO₂(-111)", "note": "0.8 per nm²; O bonded to the surface's Hf at 2.23 Å; the search also met a lower product of a reaction, at -2.88 eV in r²SCAN+rVV10", "r²SCAN+rVV10": -2.18, "rev-vdW-DF2": -1.72, "RPBE-D3": -1.23, "HSE06-D3": -2.23, "ωB97M-V": -2.46}, {"member": "chlorinated monoclinic HfO₂(-111), with 2.3 terminal Cl and 6.9 bridging Cl per nm²", "note": "0.8 per nm²; no bond to the surface; its class is unchecked against measurements", "r²SCAN+rVV10": -0.56, "rev-vdW-DF2": -0.48, "RPBE-D3": -0.49, "HSE06-D3": -0.62, "ωB97M-V": -0.64}, {"member": "fluorinated monoclinic HfO₂(-111), with 18.3 F per nm²", "note": "0.8 per nm²; O bonded to the surface's Hf at 1.98 Å, hydrogen-bonded, with 3 Hf–O and 2 Hf–F bonds of the slab opened; counted from a metastable form of the clean slab; its class is unchecked against measurements", "r²SCAN+rVV10": -1.54, "rev-vdW-DF2": -1.42, "RPBE-D3": -1.48, "HSE06-D3": -1.57, "ωB97M-V": -1.68}, {"member": "hydroxylated monoclinic HfO₂(-111), with 2.3 terminal OH and 2.3 bridging OH per nm²", "note": "0.8 per nm²; O bonded to the surface's Hf at 2.09 Å, with 1 O–H bond of the slab opened; the search also met a lower product of a reaction, at -2.06 eV in r²SCAN+rVV10; its class is unchecked against measurements", "r²SCAN+rVV10": -1.52, "rev-vdW-DF2": -1.12, "RPBE-D3": -0.76, "HSE06-D3": -1.59, "ωB97M-V": -1.68}, {"member": "hydroxylated monoclinic HfO₂(-111), with 2.3 terminal OH, 2.3 bridging OH and 2.3 H₂O per nm²", "note": "0.8 per nm²; O bonded to the surface's Hf at 2.23 Å, hydrogen-bonded; the search also met a lower product of a reaction, at -1.47 eV in r²SCAN+rVV10; its class is unchecked against measurements", "r²SCAN+rVV10": -1.25, "rev-vdW-DF2": -1.01, "RPBE-D3": -0.9, "HSE06-D3": -1.23, "ωB97M-V": -1.31}], "agreement": {"margin": 0.05, "all methods": {"on_each_member's_sign": {"agree": 5, "disagree": 0}, "on_each_pair's_order": {"agree": 7, "disagree": 2, "too_close_to_tell": 1}}, "rev-vdW-DF2 against r²SCAN+rVV10": {"on_each_member's_sign": {"agree": 5, "disagree": 0}, "on_each_pair's_order": {"agree": 9, "disagree": 0, "too_close_to_tell": 1}, "mean_difference": 0.26, "mean_absolute_difference_as_percent_of_the_mean_size": 18.4, "mean_absolute_difference_in_changes_between_members_as_percent_of_their_mean_size": 29.5}, "RPBE-D3 against r²SCAN+rVV10": {"on_each_member's_sign": {"agree": 5, "disagree": 0}, "on_each_pair's_order": {"agree": 7, "disagree": 2, "too_close_to_tell": 1}, "mean_difference": 0.438, "mean_absolute_difference_as_percent_of_the_mean_size": 31.1, "mean_absolute_difference_in_changes_between_members_as_percent_of_their_mean_size": 70.0}, "HSE06-D3 against r²SCAN+rVV10": {"on_each_member's_sign": {"agree": 5, "disagree": 0}, "on_each_pair's_order": {"agree": 9, "disagree": 0, "too_close_to_tell": 1}, "mean_difference": -0.038, "mean_absolute_difference_as_percent_of_the_mean_size": 3.3, "mean_absolute_difference_in_changes_between_members_as_percent_of_their_mean_size": 5.9}, "ωB97M-V against r²SCAN+rVV10": {"on_each_member's_sign": {"agree": 5, "disagree": 0}, "on_each_pair's_order": {"agree": 9, "disagree": 0, "too_close_to_tell": 1}, "mean_difference": -0.144, "mean_absolute_difference_as_percent_of_the_mean_size": 10.2, "mean_absolute_difference_in_changes_between_members_as_percent_of_their_mean_size": 14.7}}}]}